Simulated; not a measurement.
{"property": "local vibrational modes of a defect", "host": "silicon", "formula": "Si", "defect": "Bi on a site of Si paired with N on a site of Si", "symbol": "Bi_Si–N_Si", "charge": "0", "space_group_of_the_host": "Fd-3m", "series": ["Local modes of N on a site of Si paired with another defect, in silicon", "Local modes of Bi_Si–N_Si in silicon, by charge", "Local modes of Bi_Si–N_Si(0) across hosts"], "method": "Every value is calculated by DFT, and not measured, in the plane-wave PAW program VASP 6.6.1, and is in the meta-GGA r²SCAN unless it's under another method's name. The cell has 216 sites, on the lattice of r²SCAN in our DFT code, with one mean-value k-point, a cutoff of 500 eV and the PAW files Bi_d_GW, N_GW_new and Si. Each run began with a rough one in PBEsol. The form and spin that it starts from were the lowest at this charge in HSE06, in a search of many sites, shapes and spins in our DFT code, on an earlier build, in which this charge is stable for some Fermi levels. That leaves out states whose carrier spreads into the host's bands. Such a search misses a lower form in about 4% of cases. r²SCAN relaxed that start, and moved the light atom (N#1) by ±0.02 Å along three axes. The other force constants began as the perfect supercell's in r²SCAN, with guessed springs for new bonds. Those that a local mode needs were then calculated, by further moves along it, until at least 95% of it lay along calculated moves. That analysis is by our own code. To compare methods, r²SCAN, the screened hybrid HSE06 and the GGAs PBEsol and RPBE were each set to relax the defect in a cell of 64 sites with one k-point, and to move it there along the highest of those modes, up to three (only the highest of a degenerate set), allowing for a small change in their shape. All keep that one lattice. Each method's own would change its values. There is no dispersion term, spin–orbit coupling, temperature or zero-point expansion of the lattice.", "lab_check": "For modes of heavier atoms, r²SCAN passed a check against 45 measured lines in semiconductors, with none in an oxide. It found no mode for one. Its harmonic values of the rest were 2.0% off on average and 9% at worst, and its changes between defects in one host were 8% off, with the right sign in 269 of the 270 that were over 3%. HSE06 was about 2% off, and PBEsol and RPBE 3 to 4% too low. Over both H and heavier atoms, 45 isotope shifts were 4.6% off. Most of the measured lines were read in abstracts, reviews and tables, and no mode in a gap of the host's bands was among them.", "known_error": "In four defects in silicon, a 2×2×2 k-mesh changed the local modes in this cell by at most 1.3%. But it changed the two of H beside Pt by 6% and 25%, and H beside Ag didn't converge on it, so a defect with a deep level and a soft bond can be much further off. Harder PAW files at 950 eV changed 115 defects' modes by 0.5% on average and 7% at most. Moving every atom changed three defects' by at most 0.2%. A mode near a band's edge can count as local in one cell and not in another, and one can be missed if it's weakly localised, above all in a gap, or if it lies mostly on a displaced neighbour. Under 1,000 cm⁻¹ HSE06's values, which come from its forces, are now and then rough. ", "definitions": "A local mode here lies outside the perfect crystal's phonon bands (over 1% above their top, or in a gap and 2.5% clear of them), and has at least 30% of its kinetic energy on the light atoms and their neighbours. The defect's other atoms may have modes of their own, which are given apart, and only where they were calculated and lie over 2% above the bands. The point group is that of the atoms within about 3 Å of the defect, to 0.05 Å. Modes that it makes degenerate are given as one, at their mean, since the cell's shape and its k-points can split them, and can lower the point group too. Wavenumbers are harmonic unless they're called anharmonic, and are for each element's commonest isotope. Whether a mode shows in infrared absorption or Raman scattering isn't calculated. A light atom's force constants and own wavenumbers are with every other atom held, along its three principal axes, and aren't lines of a spectrum. Its quartiles are those of the wavenumbers among which its kinetic energy along that axis is shared once all atoms move. Inside the host's bands these are rough, since they rest mostly on the perfect crystal's force constants, and are no sharp lines. A small v is a vacancy.", "structure_in_r²SCAN": {"shape": "One N lies 0.84 Å from a 4-fold site of Si, with 3 Si at 1.84 Å. One Bi lies on a 4-fold site of Si, with 3 Si at 2.63 Å and 1 N at 2.97 Å. Those two atoms are 2.97 Å apart.", "point_group": "C3v", "atoms_Å": {"N#1": "0.000 0.000 0.000", "Si#2": "1.464 -0.789 -0.783", "Si#3": "-0.789 1.464 -0.783", "Si#4": "-0.785 -0.785 1.473", "Bi#5": "1.710 1.709 1.731"}, "largest_force_left_eV/Å": 0.006}, "electrons_in_r²SCAN": {"net_spin_μB": 0, "least_gap_within_one_spin_at_the_k_point_eV": 1.09, "energies_of_other_net_spins_above_it_unrelaxed_with_64_sites_and_one_k_point_eV": {"2 μB": 1.21}}, "top_of_the_host's_phonon_bands_in_r²SCAN": "519 cm⁻¹, from the force constants of a perfect cell of 216 sites.", "local_modes": [{"r²SCAN_wavenumber_cm⁻¹": 662, "degeneracy": 2, "split_in_this_cell_into_cm⁻¹": [667, 657], "lies": "28% above the host's phonon bands", "shares_of_its_kinetic_energy": {"N#1": 0.78, "Si#2": 0.07, "Si#3": 0.07, "Si#4": 0.06}, "isotopes_in_r²SCAN": [{"change": "¹⁵N in place of ¹⁴N at N#1", "wavenumber_cm⁻¹": 645, "shift_cm⁻¹": -17.4}], "by_method_with_64_sites_and_one_k_point_cm⁻¹": {"r²SCAN": 677, "HSE06": 692, "PBEsol": 678, "RPBE": 660}, "methods'_range_as_%_of_their_mean": 4.8}], "light_atoms_in_r²SCAN": [{"atom": "N#1", "neighbours_Å": {"Si#2": 1.838, "Si#3": 1.838, "Si#4": 1.845}, "principal_axes": [{"axis": "0.71 -0.71 0.00", "force_constant_eV/Å²": 18.8, "own_wavenumber_cm⁻¹": 603, "quartiles_cm⁻¹": [670, 670, 670]}, {"axis": "0.41 0.40 -0.82", "force_constant_eV/Å²": 18.2, "own_wavenumber_cm⁻¹": 594, "quartiles_cm⁻¹": [660, 660, 660]}, {"axis": "-0.58 -0.58 -0.57", "force_constant_eV/Å²": 5.71, "own_wavenumber_cm⁻¹": 333, "quartiles_cm⁻¹": [310, 330, 350]}]}], "bonds_by_method_with_64_sites_and_one_k_point_Å": {"mean from N#1 to Si#2, Si#3 and Si#4": {"r²SCAN": 1.847, "HSE06": 1.842, "PBEsol": 1.847, "RPBE": 1.858}}, "host_crystal": {"primitive_cell_Å": ["0.0000 2.7221 -2.7221", "-2.7221 -2.7221 0.0000", "0.0000 2.7221 2.7221"], "supercell_matrices": {"216 sites": [[-3, -6, -3], [-3, 0, 3], [-3, 0, -3]], "64 sites": [[-2, -4, -2], [-2, 0, 2], [-2, 0, -2]]}}, "run_times": ["r²SCAN relaxation, force constants and local modes, in VASP, in the main cell (216 atoms): 3,050 s on 32 vCPUs (Intel Xeon).", "r²SCAN relaxation and displacements, in VASP, in the small cell (64 atoms): 227 s on 16 vCPUs (AMD EPYC).", "HSE06 relaxation and displacements, in VASP, in the small cell (64 atoms): 666 s on 16 vCPUs (Intel Xeon).", "PBEsol relaxation and displacements, in VASP, in the small cell (64 atoms): 106 s on 16 vCPUs (AMD EPYC).", "RPBE relaxation and displacements, in VASP, in the small cell (64 atoms): 137 s on 16 vCPUs (AMD EPYC).", "r²SCAN single point at another spin, in VASP, in the small cell (64 atoms): 77 s on 16 vCPUs (AMD EPYC)."]}